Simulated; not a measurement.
{"formula": "KLi2Au2As2", "space_group": "R-3m", "property": "orbital make-up of the electronic states", "method": {"name": "r²SCAN, with Löwdin's projections of the states", "program": "our DFT code", "known_error": "In our tests on 61 crystals, our DFT code and VASP agreed within 0.05 eV on a centre and 1 point on a share nine times in ten, but another choice of orbitals often changes a share by 10 to 60% of itself, and typically moves a centre by 0.1 eV, or by 0.3 for an early metal's d and 0.7 for a metal's p."}, "notes": ["Our DFT code projects the states on free atoms' orbitals, made orthogonal by Löwdin's method, and our own script averages over energy, so counts and shares are approximate.", "A shell's centre is the mean energy of the middle 80% of its filled states, over all its element's atoms, and its marks are the means around their 10% and 90% points. Its count includes its share of the bonds, so a formally empty shell has one too.", "Energies are from the Fermi level, and states are counted down to −12 eV, or −17 for K 3p, As 4s and As 4p. A shell may have gaps between its marks, so its centre is a mean and needn't be a level. Weight in a distant band can pull a mark far out, and the centre too.", "Densities of states are of both spins, and are converged to about 5%, except beside narrow peaks and in dips. Those at the Fermi level are averaged over about 0.1 eV, so beside a steep edge they take in its tail.", "The empty d shell of K isn't projected on, though those of Ca, Sr and Ba are. So the other atoms' figures take in part of that weight, and can read up to about a fifth higher than they would beside one of those three.", "The rest of the states lies in shells that aren't named, such as most elements' outer s, or in no orbital, as between the atoms. Most metals' empty p shells aren't projected on, so their neighbours' counts and shares take in part of that weight.", "These states are calculated without spin–orbit coupling, which would split Au 5d."], "structure": {"cell": {"a": 4.356, "c": 26.824}, "sites": [["K", "3a", 0, 0, 0], ["Li", "6c", 0, 0, 0.1414], ["Au", "6c", 0, 0, 0.436], ["As", "6c", 0, 0, 0.2433]], "relaxed_in": "r²SCAN", "starting_structure": "a guess, made by putting other elements into another crystal's structure, and relaxing or resizing it with learned potentials"}, "values": {"filled_shells": {"K 3p": {"electrons_per_atom": 6.0, "centre_eV": -14.14, "lower_mark_eV": -14.2, "upper_mark_eV": -14.1}, "Au 5d": {"electrons_per_atom": 9.7, "centre_eV": -4.33, "lower_mark_eV": -5.5, "upper_mark_eV": -2.7}, "As 4s": {"electrons_per_atom": 1.7, "centre_eV": -10.58, "lower_mark_eV": -11.4, "upper_mark_eV": -4.7}, "As 4p": {"electrons_per_atom": 4.2, "centre_eV": -2.42, "lower_mark_eV": -5.7, "upper_mark_eV": -0.4}}, "states_at_the_fermi_level_per_eV_per_atom": 0.14, "mean_states_per_eV_per_atom_in_ranges_from_the_fermi_level": {"−1.5 to 0 eV": 0.53, "−0.3 to 0 eV": 0.18, "0 to 0.3 eV": 0.13, "0 to 1.5 eV": 0.095}, "shares_at_the_fermi_level_percent": {"As 4p": 61, "Au 5d": 18, "As 4s": 4, "the rest": 17}, "states_at_the_fermi_level_per_eV_per_atom_of_its_element": {"Au 5d": 0.09, "As 4s": 0.02, "As 4p": 0.3}}, "ground_state": {"method": "r²SCAN", "program": "our DFT code", "energy_above_hull_meV_per_atom": 0, "magnetic_order": "none"}, "notes_on_the_results": {"notes": ["Within 1.5 eV of the Fermi level the density of states, per eV and atom and averaged over about 0.1 eV, is highest (0.98) at −0.45 eV. It stays above half of that from −1.03 to −0.28 eV. Within 1.5 eV of the Fermi level it is lowest (0.058) at +1.30 eV."]}, "run_times": {"this_property": ["Our DFT code, r²SCAN single point with density of states (7 atoms, 10×10×10 k-mesh, 18×18×18 k-mesh for the density of states): 11 s on 16 vCPUs (AMD EPYC)."]}}